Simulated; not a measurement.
{"material": "amorphous Si₆₀Y₂₃Mg₁₇ oxide", "family": "silicate, aluminate and oxynitride glasses", "design": {"Al": 0, "Mg": 17, "Sr": 0, "La": 0, "Y": 23, "Sc": 0, "Ta": 0, "Ti": 0, "nitrogen": 0}, "nominal_atomic_percent": {"Si": 22.1, "Y": 8.47, "Mg": 6.26, "O": 63.17}, "method": "One small cell of this glass, which a learned potential quenched from the melt. r²SCAN in the DFT code relaxed the atoms without spin, in a cell whose volume the potential had set, and HSE06 was run on the result. A gap lies between a cell's highest filled and lowest empty levels at Γ, so tail and defect states count. The formation energy is from the elements' crystals and O₂ and N₂ molecules, with no correction. The quench is many orders of magnitude faster than any real melt's, and the glass has no hydrogen or pores, so a deposited film may be denser or lighter. This composition may crystallise or unmix when it is really melted.", "check_against_measurements": "None of these values has been checked against measurements.", "atoms_in_the_cell": {"Mg": 5, "O": 50, "Si": 18, "Y": 6}, "shows_crystalline_order": false, "formation_energy_ev_per_atom": -3.105, "r2scan_gap_ev": 5.077, "hse06_gap_ev": 6.197, "relaxation": {"converged": true, "steps": 8, "energy_change_ev": -0.122, "largest_force_left_ev_per_angstrom": 0.05}, "structure_from_the_learned_potential": {"cubic_cell_side_angstrom": 10.236, "positions_angstrom": {"Mg": [[9.626, 0.388, 3.042], [2.896, 1.786, 4.773], [7.81, 5.866, 5.267], [8.222, 0.134, 5.718], [5.449, 10.094, 4.369]], "O": [[9.762, 3.537, 9.552], [6.044, 6.996, 5.689], [3.943, 2.975, 5.817], [8.328, 1.31, 1.769], [1.065, 9.011, 4.085], [6.682, 4.513, 6.456], [8.935, 4.219, 4.557], [1.677, 4.481, 8.676], [0.288, 0.358, 9.526], [7.942, 6.996, 3.134], [0.622, 6.417, 3.449], [8.023, 9.543, 3.881], [7.553, 9.03, 1.405], [7.241, 3.699, 9.009], [4.148, 4.472, 7.881], [3.617, 4.832, 3.63], [8.996, 1.665, 4.514], [4.672, 8.395, 7.536], [1.019, 0.768, 1.972], [2.81, 6.83, 8.383], [0.733, 5.369, 0.82], [5.619, 8.481, 3.074], [5.931, 1.008, 0.794], [7.085, 7.791, 8.008], [8.508, 5.964, 9.47], [1.889, 2.775, 3.384], [5.693, 1.567, 3.337], [2.43, 9.47, 8.536], [3.891, 8.619, 0.963], [8.297, 2.568, 6.789], [0.806, 8.195, 1.628], [3.538, 10.154, 4.482], [5.716, 2.315, 7.589], [3.078, 2.001, 8.178], [4.924, 6.235, 1.824], [0.564, 3.131, 6.055], [9.421, 8.213, 8.984], [3.056, 7.585, 3.18], [6.434, 9.61, 6.034], [1.59, 0.651, 5.808], [8.185, 4.449, 1.266], [1.749, 2.962, 0.631], [9.386, 0.031, 7.253], [2.522, 5.422, 6.213], [5.128, 3.484, 1.691], [3.471, 1.402, 1.679], [7.915, 0.18, 9.52], [2.454, 8.307, 6.173], [6.168, 4.721, 3.708], [8.983, 6.452, 6.791]], "Si": [[9.299, 2.931, 5.521], [0.964, 4.141, 10.093], [9.273, 9.85, 8.807], [8.388, 4.357, 9.9], [6.991, 3.308, 7.455], [3.085, 8.296, 7.691], [7.304, 8.448, 2.942], [4.365, 7.742, 2.183], [5.031, 1.832, 1.872], [2.194, 9.545, 5.169], [4.911, 4.826, 2.653], [1.959, 2.056, 1.95], [2.718, 5.332, 7.813], [4.185, 2.831, 7.426], [8.533, 7.058, 8.184], [6.081, 8.206, 6.782], [7.439, 0.353, 0.813], [1.43, 7.759, 3.073]], "Y": [[4.784, 5.151, 5.552], [9.397, 6.607, 1.474], [2.045, 9.636, 0.426], [1.431, 4.678, 4.479], [7.627, 3.127, 2.964], [1.071, 1.468, 7.736]]}}, "structure_relaxed_by_dft": {"cubic_cell_side_angstrom": 10.236, "positions_angstrom": {"Mg": [[9.578, 0.42, 3.001], [2.841, 1.769, 4.825], [7.835, 5.848, 5.366], [8.254, 0.063, 5.706], [5.432, 10.12, 4.361]], "O": [[9.774, 3.564, 9.547], [6.081, 6.988, 5.71], [3.942, 2.948, 5.83], [8.268, 1.338, 1.756], [1.079, 8.974, 4.086], [6.708, 4.494, 6.483], [8.914, 4.209, 4.602], [1.707, 4.444, 8.673], [0.282, 0.334, 9.55], [7.974, 7.004, 2.979], [0.653, 6.391, 3.428], [8.053, 9.518, 3.85], [7.529, 9.059, 1.364], [7.249, 3.643, 9.024], [4.179, 4.441, 7.889], [3.604, 4.858, 3.643], [8.979, 1.659, 4.514], [4.68, 8.415, 7.518], [0.996, 0.8, 1.989], [2.853, 6.81, 8.408], [0.733, 5.5, 0.7], [5.635, 8.487, 3.084], [5.877, 1.033, 0.755], [7.13, 7.876, 7.978], [8.44, 5.949, 9.453], [1.885, 2.788, 3.429], [5.683, 1.581, 3.305], [2.414, 9.44, 8.542], [3.944, 8.641, 0.962], [8.322, 2.543, 6.811], [0.843, 8.233, 1.617], [3.52, 10.149, 4.494], [5.723, 2.273, 7.581], [3.08, 1.971, 8.192], [4.927, 6.238, 1.83], [0.573, 3.094, 6.05], [9.389, 8.188, 9.102], [3.063, 7.585, 3.157], [6.436, 9.62, 6.0], [1.565, 0.594, 5.821], [8.201, 4.446, 1.259], [1.714, 3.054, 0.711], [9.379, 10.18, 7.281], [2.551, 5.422, 6.235], [5.077, 3.503, 1.673], [3.436, 1.409, 1.682], [7.898, 0.218, 9.497], [2.464, 8.278, 6.192], [6.143, 4.697, 3.705], [9.024, 6.463, 6.83]], "Si": [[9.301, 2.909, 5.532], [0.956, 4.199, 10.087], [9.262, 9.832, 8.848], [8.382, 4.343, 9.896], [6.999, 3.267, 7.467], [3.095, 8.275, 7.706], [7.31, 8.449, 2.895], [4.381, 7.747, 2.18], [5.002, 1.853, 1.857], [2.196, 9.497, 5.175], [4.887, 4.832, 2.657], [1.936, 2.09, 1.985], [2.759, 5.309, 7.836], [4.188, 2.797, 7.437], [8.524, 7.071, 8.198], [6.091, 8.229, 6.769], [7.388, 0.387, 0.78], [1.436, 7.739, 3.058]], "Y": [[4.798, 5.133, 5.572], [9.382, 6.755, 1.272], [2.112, 9.674, 0.439], [1.452, 4.703, 4.52], [7.619, 3.158, 2.97], [1.076, 1.391, 7.741]]}}, "run_times": ["a learned potential's quench at 7 K/ps in LAMMPS, 4 melts to a run, 4 runs (399 to 402 atoms): 3,793 to 4,166 s each on 4 vCPUs (AMD EPYC).", "a learned potential's quench of 6 small cells in LAMMPS (79 atoms): 273 s on 4 vCPUs (AMD EPYC).", "r²SCAN relaxation, 6 runs (79 to 81 atoms): 23 to 92 s each on 16 vCPUs (AMD EPYC).", "r²SCAN single point, 6 runs (79 to 81 atoms): 5 to 11 s each on 16 vCPUs (AMD EPYC).", "HSE06 single point, 6 runs (79 to 81 atoms): 16 to 30 s each on 16 vCPUs (AMD EPYC)."]}